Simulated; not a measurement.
{"formula": "YAg5Zn7", "space_group": "Imm2", "property": "plasma frequency and Fermi velocity", "method": {"name": "r²SCAN", "program": "The DFT code and BoltzTraP2 26.3.1", "known_error": "In our tests on 28 metals, its plasma frequencies missed the measured ones by 13% in the median and were mostly too high, most of all in the magnets Fe and FeSn, at 1.7 and 2.6 times the measured."}, "notes": ["BoltzTraP2 interpolated the bands from 2811 irreducible k-points. The sums over the Fermi surface are at 300 K, without spin–orbit coupling. The plasma frequency is Drude's, unscreened. All electrons are taken to have one mean free path λ, which isn't calculated. Correlations that make electrons heavier are left out."], "caution": "The crystal's structure or ground state is in some doubt; see the notes after the results.", "values": {"plasma_frequency_eV": 4.46, "rms_fermi_velocity_1e5_m_per_s": 5.72, "resistivity_times_mean_free_path_1e-16_ohm_m2": 15.4, "lowest_plasma_frequency_eV": 4.23, "highest_plasma_frequency_eV": 4.85, "resistivity_times_mean_free_path_along_best_axis_1e-16_ohm_m2": 13.7, "resistivity_times_mean_free_path_along_worst_axis_1e-16_ohm_m2": 16.9}, "structure": {"cell": {"a": 5.487, "b": 9.01, "c": 8.961}, "sites": [["Y", "2a", 0, 0, 0], ["Ag", "2b", 0, 0.5, 0.3024], ["Ag", "8e", 0.247, 0.2635, 0.7592], ["Zn", "2a", 0, 0, 0.3628], ["Zn", "2a", 0, 0, 0.6524], ["Zn", "2b", 0, 0.5, 0.6756], ["Zn", "4d", 0, 0.2686, 0.5055], ["Zn", "4d", 0, 0.3556, 0.0171]], "relaxed_in": "r²SCAN", "starting_structure": "a guess, made by putting other elements into a known structure and scaling its cell"}, "ground_state": {"method": "r²SCAN", "program": "dft", "energy_above_hull_meV_per_atom": 101, "magnetic_order": "none"}, "notes_on_the_results": {"notes": ["The plasma frequency is 4.85 eV along a, 4.28 along c and 4.23 along b, with a root mean square of 4.46. On their own k-mesh, these sums have 0.40 states per eV and atom at the Fermi level.", "The resistivity times λ is 13.7 × 10⁻¹⁶ Ω m² along a, 15.9 along b and 16.9 along c, with a harmonic mean of 15.4.", "The remaining notes are on the crystal's structure and ground state.", "The crystal's relaxation moved far from the starting structure."]}, "run_times": {"this_property": ["r²SCAN single point with band energies, 12 runs (13 atoms, 180 k-points): from 15 s (bands at 59 k-points) to 62 s (bands at 937 k-points) on 16 vCPUs, summing to 9.1 min.", "BoltzTraP2, band interpolation and Boltzmann transport, 5 runs (13 atoms, 8 bands): from 6 s (59 irreducible k-points) to 49 s (2,811 irreducible k-points) on 4 vCPUs (Intel Xeon), summing to 88 s.", "Together these used 2.5 vCPU-hours."]}}